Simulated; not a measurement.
{"formula": "Fr2AuCl5", "space_group": "I4mm", "property": "relaxed structure and formation energy", "method": {"name": "r²SCAN+rVV10", "program": "dft", "known_error": "On compounds with a large volume per atom in our tests, it missed measured formation enthalpies by 0.06 eV per atom and volumes by 1.7% on average."}, "notes": ["A learned potential took the relaxation's first steps, and DFT finished it. No distortion of lower symmetry was looked for, except any that an order of spins or orbitals brings, so the crystal may be unstable against one.", "The values with spin–orbit coupling rest on a further run, with no atom moved. All the others leave it out.", "The hull is built from a list of measured and predicted phases of these elements, in the same method. Most of those were relaxed by a learned potential and then loosely by DFT, which in a few left the potential's cell as it was.", "A label such as Cl1 counts that element's sites, in the structure's order.", "The formation energy is relative to bcc Fr (a calculated form, as the solid has never been made), fcc Au and Cl₂ molecules.", "Our list of phases has no other structure of this formula, so none was compared.", "Nearly all the compounds of Fr from which the hull is built are copies of like elements' compounds, so a missing competing phase is likelier than usual.", "Francium has no stable isotope, so this crystal is radioactive."], "caution": "Some of these results are doubtful; see the notes after them.", "structure": {"cell": {"a": 7.148, "c": 10.593}, "sites": [["Fr", "4b", 0, 0.5, 0], ["Au", "2a", 0, 0, 0.2412], ["Cl", "2a", 0, 0, 0.9621], ["Cl", "8c", 0.2292, 0.2292, 0.2537]], "relaxed_in": "r²SCAN+rVV10", "before_relaxation": {"source": "a guess, made by putting other elements into another crystal's structure, with its cell estimated from like compounds, by learned potentials and a fit to DFT's volumes", "space_group": "I4mm", "cell": {"a": 7.355, "c": 10.42}, "sites": [["Fr", "4b", 0, 0.5, 0], ["Au", "2a", 0, 0, 0.2428], ["Cl", "2a", 0, 0, 0.9576], ["Cl", "8c", 0.2264, 0.2264, 0.2556]]}}, "values": {"formation_energy_eV_per_atom": -1.432, "energy_above_hull_meV_per_atom": 23, "band_gap_eV": 1.01, "gap_is_direct": false, "least_direct_gap_eV": 1.31, "density_g_per_cm3": 5.03, "volume_Å3_per_atom": 33.83, "magnetic_order": "none", "formation_energy_with_spin_orbit_eV_per_atom": -1.439, "band_gap_with_spin_orbit_eV": 1.03, "least_direct_gap_with_spin_orbit_eV": 1.3, "dimensions_of_bonding": 3, "is_polar": true, "nearest_neighbours_Å": {"Au–Cl": 2.32, "Fr–Cl": 3.6}, "neighbours": {"Fr": "10 Cl (2 at 3.60, 4 at 3.64 and 4 at 3.69 Å)", "Au": "5 Cl (4 at 2.32 and 1 at 2.96 Å) [AuCl₄ square]", "Cl1": "1 Au at 2.96 Å and 4 Fr at 3.60 Å", "Cl2": "1 Au at 2.32 Å and 4 Fr (2 at 3.64 and 2 at 3.69 Å)"}, "lowest_mixture_of_other_formulas": [{"formula": "FrAuCl4", "space_group": "C2/c", "share_of_atoms": 0.75, "formation_energy_eV_per_atom": -1.186, "structure_is_by_analogy": true}, {"formula": "FrCl", "space_group": "Pm-3m", "share_of_atoms": 0.25, "formation_energy_eV_per_atom": -2.266, "structure_is_by_analogy": true}], "energy_above_that_mixture_meV_per_atom": 23}, "notes_on_the_results": {"notes": ["The relaxed crystal is itself among the listed phases, one built by analogy with a form of Cs₂AuCl₅.", "No moments survive from a start with parallel spins.", "The band gap is indirect, from Γ to the zone-boundary point k = (0.5, 0.5, 0.5). The least direct gap lies at a point near k = (0.26, 0.26, 0). Here k is in the reciprocal axes of the conventional cell.", "In our tests on compounds of Rh, Ir, Pd, Pt or Au with oxygen or a halogen, so narrow a gap in r²SCAN+rVV10 was typically 45 to 65% narrower than HSE06's, which may itself be too wide."]}, "run_times": {"relaxation_and_ground_state": ["The learned potential PET-MAD, first guess at the structure, which DFT may not use (8 atoms): 13 s on 4 vCPUs (AMD EPYC).", "r²SCAN+rVV10 single point, 3 runs (8 atoms): from 43 s (3×3×3 k-mesh) to 2.3 min (75 k-points, spin-polarised) on 4 vCPUs (Intel Xeon), summing to 3.9 min.", "r²SCAN+rVV10 relaxation (8 atoms, 75 k-points, 8 steps): 5.3 min on 4 vCPUs (Intel Xeon).", "r²SCAN+rVV10 single point with band energies, 3 runs (8 atoms, 75 k-points): from 53 s (bands at 42 k-points) to 65 s (bands at 12 k-points) on 4 vCPUs (Intel Xeon), summing to 2.9 min.", "r²SCAN+rVV10+SOC single point with band energies (8 atoms, 3×3×3 k-mesh, bands at 10 k-points): 39 s on 16 vCPUs (Intel Xeon).", "Together these used 60 vCPU-minutes."]}}